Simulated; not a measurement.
{"subject": "Diffusion of Al's own atoms along the coherent interface of Al(111) with Ti-terminated TiN(111)", "series": ["Solutes and the host's own atoms diffusing along the coherent interface of Al(111) with Ti-terminated TiN(111), in which the moving element changes", "Diffusion of the host's own atoms along interfaces of Al (fcc), in which the liner or cap changes"], "method": "Plane-wave PAW r²SCAN, at a cutoff of 510 eV, with no spin–orbit coupling, zero-point energy, tunnelling or entropy. The periodic cell has 156 sites and one defect, 9.8 Å from its images. Its size is fixed, as are the atoms at its second interface, 13.8 Å away through the Al and 9.8 Å on the other side. The perfect crystal's cell has 108 sites, and meshes that are about as dense. A learned potential proposed the defect's forms and the hops between them, some of several atoms at once, from 4.5 Å into the Al, where heights are negative, to 1.0 Å beyond the interface. An optimiser of ours then relaxed on r²SCAN's forces the forms that might be lowest, and the forms and saddles of the lowest routes, aiming at 0.03 eV/Å, on 6 k-points and with a Gaussian smearing of 0.25 eV. Those runs had no spin. Each relaxed hop was traced from end to end, in steps that move no atom by more than about 1 Å, so a short one may have no points but its ends and its top. No frequencies were calculated. Each energy is a single point on 29 k-points, with a search for lower electronic states, extrapolated from a smearing of 0.15 eV. There the program solves a few k-points and interpolates to the rest, and the search's trials take a coarser mesh. The other methods are such single points on r²SCAN's deciding structures, on 29 k-points, scaled to their own volume of Al: PBEsol (480 eV, lengths × 1.0048) and RPBE (480 eV, lengths × 1.0177). Lengths, charges and moments are r²SCAN's. A route is a chain of hops that carries the defect on without end, at least partly along the named direction, and its migration barrier is its highest point over that defect's lowest form. An activation energy adds the cost of forming that defect, with the host's atoms taken from or given to the perfect crystal.", "known_errors": "In random cases without a gap, a second search, twice as hard and on another potential, changed the easiest direction's value by 0.03 eV on average (2% of the mean value), and by over 0.1 eV in 4 of 32, and the other direction's by 0.02 eV on average (1% of the mean value), and by over 0.1 eV in 3 of 32. In tests, mostly of metals' grain boundaries, a new search in a cell of about twice the area changed the easiest direction's value by 0.15 eV on average (8% of the mean value), and by over 0.1 eV in 7 of 12, and the other direction's by 0.13 eV on average (6% of the mean value), and by over 0.1 eV in 3 of 11. One ordered boundary or interface at 0 K isn't a real one, which is more disordered and has many routes.", "lab_check": "This sort missed its lab check, of activation energies along wires' interfaces. Differences between liners or caps were off by 0.39 eV, or 128% of their measured size. Real liners and caps are often amorphous, and ours are crystals.", "clean_interface": {"method": "r²SCAN", "surface_cells_of_wire_and_partner": [1, 1], "angle_between_their_shortest_lattice_vectors_deg": 0.0, "wire_strain_percent": 0, "partner_principal_strains_percent": [-5.6, -5.6], "wire_thickness_A": 13.8, "partner_thickness_A": 9.7, "wire_atoms_in_a_full_layer": 12, "wire_atoms_added_at_the_interface": 0, "wires_outer_layers": [{"atoms": 12, "spacing_from_the_partners_first_layer_A": 2.26}], "pairs_across_the_interface": {"Al-N": {"shortest_A": 3.83}, "Al-Ti": {"shortest_A": 2.79, "within_3.37_A": {"pairs_per_nm2": 43.4, "mean_A": 2.79}}}, "work_of_separation_J_m2": 4.18, "work_of_parting_one_layer_within_the_wire_J_m2": 1.93, "found_by": "learned potentials' searches over translations and the number of the wire's atoms, with the lowest forms relaxed in r²SCAN. The orientation and termination were chosen, and the interface was kept sharp."}, "doubts": ["Some of these results are doubtful; see the notes after them."], "in_the_perfect_crystal": [{"defect": "the Al vacancy", "searched": {"PET-MAD": {"starts": 5, "forms": 1, "paths": 1}, "r²SCAN": {"forms": 1, "paths": 1}}, "forms": [{"form": "A", "emptiest_Al_site_before_it_was_emptied": {"neighbours_A": {"Al": [2.82, 2.82, 2.82, 2.82, 2.82, 2.82, 2.82, 2.82, 2.82, 2.82, 2.82, 2.82]}, "next_atom_beyond_those_A": 3.99, "Voronoi_volume_A3": 15.9}, "nearest_atom_to_that_site_now_A": 2.78, "over_the_lowest_form_eV": {"r²SCAN": 0.0}}], "formation_energy_eV": {"r²SCAN": 0.74, "PBEsol": 0.76, "RPBE": 0.65}, "main_hops": [{"hop": 1, "between_forms": ["A", "A"], "atoms_that_move_A": [["Al", 2.74]], "Al_at_the_top": {"neighbours_A": {"Al": [2.58, 2.59, 2.59, 2.59, 3.06, 3.06, 3.06, 3.06]}, "next_atom_beyond_those_A": 3.7, "Voronoi_volume_A3": 19.9}, "top_over_its_two_ends_eV": {"r²SCAN": [0.77, 0.77]}, "top_over_the_lowest_form_eV": {"r²SCAN": 0.77}}], "lowest_route_in_any_direction": {"hops_in_a_repeat": 1, "repeat_A": 2.83, "highest_hop": 1, "migration_barrier_eV": {"r²SCAN": 0.77, "PBEsol": 0.63, "RPBE": 0.6}}}, {"defect": "the Al interstitial", "searched": {"PET-MAD": {"starts": 32, "forms": 1, "paths": 62}, "r²SCAN": {"forms": 1, "paths": 1, "further_tops_looked_at": 1}}, "forms": [{"form": "A", "Al_atom_farthest_off_a_site": {"neighbours_A": {"Al": [2.35, 2.48, 2.49, 2.49, 2.49, 2.78, 2.93, 2.93, 2.94, 2.95]}, "next_atom_beyond_those_A": 4.03, "Voronoi_volume_A3": 14.0, "from_the_nearest_Al_site_A": 1.18}, "host_atoms_well_off_their_sites": 2, "over_the_lowest_form_eV": {"r²SCAN": 0.0}}], "formation_energy_eV": {"r²SCAN": 3.59, "PBEsol": 3.03, "RPBE": 2.84}, "main_hops": [{"hop": 1, "between_forms": ["A", "A"], "atoms_that_move_A": [["Al", 1.16], ["Al", 0.9], ["Al", 0.9]], "Al_at_the_top": {"neighbours_A": {"Al": [2.39, 2.39, 2.47, 2.47, 2.58, 2.58, 2.87, 2.88]}, "next_atom_beyond_those_A": 3.49, "Voronoi_volume_A3": 14.0}, "top_over_its_two_ends_eV": {"r²SCAN": [0.14, 0.14]}, "top_over_the_lowest_form_eV": {"r²SCAN": 0.14}}], "lowest_route_in_any_direction": {"hops_in_a_repeat": 2, "repeat_A": 3.99, "highest_hop": 1, "migration_barrier_eV": {"r²SCAN": 0.14, "PBEsol": 0.11, "RPBE": 0.11}}}], "at_the_interface": [{"defect": "the Al vacancy", "searched": {"PET-MAD": {"starts": 10, "forms": 2, "paths": 5}, "r²SCAN": {"forms": 2, "paths": 2}}, "forms": [{"form": "A", "emptiest_Al_site_before_it_was_emptied": {"height_A": -3.47, "neighbours_A": {"Al": [2.81, 2.81, 2.81, 2.82, 2.82, 2.82, 2.82, 2.82, 2.82, 2.85, 2.85, 2.85]}, "next_atom_beyond_those_A": 3.99, "Voronoi_volume_A3": 16.0}, "nearest_atom_to_that_site_now_A": 2.75, "over_the_lowest_form_eV": {"r²SCAN": 0.0}}, {"form": "B", "emptiest_Al_site_before_it_was_emptied": {"height_A": -1.13, "neighbours_A": {"Ti": [2.79, 2.79, 2.79], "Al": [2.82, 2.82, 2.82, 2.82, 2.82, 2.82, 2.85, 2.85, 2.85]}, "next_atom_beyond_those_A": 3.83, "Voronoi_volume_A3": 15.9}, "nearest_atom_to_that_site_now_A": 2.78, "over_the_lowest_form_eV": {"r²SCAN": 1.14}}], "main_hops": [{"hop": 1, "between_forms": ["A", "A"], "atoms_that_move_A": [["Al", 2.74]], "Al_at_the_top": {"height_A": -3.45, "neighbours_A": {"Al": [2.57, 2.58, 2.58, 2.59, 3.04, 3.04, 3.1, 3.11]}, "next_atom_beyond_those_A": 3.68, "Voronoi_volume_A3": 20.0}, "top_over_its_two_ends_eV": {"r²SCAN": [0.78, 0.78]}, "top_over_the_lowest_form_eV": {"r²SCAN": 0.78}}], "lowest_route_along_[-101]": {"hops_in_a_repeat": 1, "repeat_A": {"[-101]": 1.41, "[1-21]": 2.45}, "highest_hop": 1, "migration_barrier_eV": {"r²SCAN": 0.78, "PBEsol": 0.63, "RPBE": 0.61}}, "lowest_route_along_[1-21]": {"hops_in_a_repeat": 1, "repeat_A": {"[-101]": 1.41, "[1-21]": 2.45}, "highest_hop": 1, "migration_barrier_eV": {"r²SCAN": 0.78, "PBEsol": 0.63, "RPBE": 0.61}}}, {"defect": "the Al interstitial", "searched": {"PET-MAD": {"starts": 70, "forms": 8, "paths": 79}, "r²SCAN": {"forms": 2, "paths": 2, "further_tops_looked_at": 2}}, "forms": [{"form": "A", "Al_atom_farthest_off_a_site": {"height_A": -2.86, "neighbours_A": {"Al": [2.36, 2.44, 2.44, 2.49, 2.49, 2.72, 2.86, 2.94, 2.94]}, "next_atom_beyond_those_A": 3.24, "Voronoi_volume_A3": 13.9, "from_the_nearest_Al_site_A": 1.31}, "host_atoms_well_off_their_sites": 2, "over_the_lowest_form_eV": {"r²SCAN": 0.0}}, {"form": "B", "Al_atom_farthest_off_a_site": {"height_A": -2.88, "neighbours_A": {"Al": [2.39, 2.4, 2.4, 2.54, 2.54, 2.57, 2.81]}, "next_atom_beyond_those_A": 3.12, "Voronoi_volume_A3": 13.9, "from_the_nearest_Al_site_A": 1.69}, "host_atoms_well_off_their_sites": 1, "over_the_lowest_form_eV": {"r²SCAN": 0.02}}], "formation_energy_eV": {"r²SCAN": 3.46, "PBEsol": 2.86, "RPBE": 2.73}, "main_hops": [{"hop": 1, "between_forms": ["B", "B"], "atoms_that_move_A": [["Al", 1.76], ["Al", 1.64], ["Al", 1.59], ["Al", 0.84]], "Al_at_the_top": {"height_A": -4.0, "neighbours_A": {"Al": [2.39, 2.39, 2.42, 2.54, 2.6, 2.6, 2.84, 2.91]}, "next_atom_beyond_those_A": 3.24, "Voronoi_volume_A3": 14.0}, "top_over_its_two_ends_eV": {"r²SCAN": [0.15, 0.15]}, "top_over_the_lowest_form_eV": {"r²SCAN": 0.17}}], "lowest_route_along_[-101]": {"hops_in_a_repeat": 1, "repeat_A": {"[-101]": 2.82, "[1-21]": 4.89}, "highest_hop": 1, "migration_barrier_eV": {"r²SCAN": 0.17, "PBEsol": 0.14, "RPBE": 0.13}}, "lowest_route_along_[1-21]": {"hops_in_a_repeat": 1, "repeat_A": {"[-101]": 2.82, "[1-21]": 4.89}, "highest_hop": 1, "migration_barrier_eV": {"r²SCAN": 0.17, "PBEsol": 0.14, "RPBE": 0.13}}}], "result": {"in the perfect crystal": {"carried_in_r²SCAN_by": "the Al vacancy", "activation_energy_eV": {"r²SCAN": 1.52, "PBEsol": 1.39, "RPBE": 1.24}}, "along [-101]": {"carried_in_r²SCAN_by": "the Al vacancy", "activation_energy_eV": {"r²SCAN": 1.52, "PBEsol": 1.39, "RPBE": 1.24}}, "along [1-21]": {"carried_in_r²SCAN_by": "the Al vacancy", "activation_energy_eV": {"r²SCAN": 1.52, "PBEsol": 1.39, "RPBE": 1.24}}, "easiest_direction_less_the_perfect_crystal_eV": {"r²SCAN": 0.0, "PBEsol": 0.0, "RPBE": 0.0}, "agreement": "In r²SCAN, PBEsol and RPBE the difference is within 0.05 eV of zero.", "log10_rates": {"about": "The common logarithm of (kT/h) exp(−E/kT), per second, with that activation energy as E. The prefactor is assumed, and entropies and correlation are left out, so it may be off by a few powers of ten.", "at_100_C": {"easiest direction": {"r²SCAN": -7.6, "PBEsol": -5.9, "RPBE": -3.9, "spread": 3.7}, "perfect crystal": {"r²SCAN": -7.6, "PBEsol": -5.9, "RPBE": -3.9, "spread": 3.7}}, "at_400_C": {"easiest direction": {"r²SCAN": 1.8, "PBEsol": 2.7, "RPBE": 3.9, "spread": 2.1}, "perfect crystal": {"r²SCAN": 1.8, "PBEsol": 2.7, "RPBE": 3.9, "spread": 2.1}}}}, "structures": {"of": "the Al vacancy, at the interface, relaxed in r²SCAN", "cell_A": [[8.4748, 4.8929, 0.0], [-8.4748, 4.8929, 0.0], [1.4125, -0.8155, 23.5878]], "interface_at_z_A": 11.79, "symbols": "N Ti N Ti N Ti N Ti N Ti N Ti N Ti N Ti N Ti N Ti N Ti N Ti Al Al Al Al Al Al Al Al Al Al Al Al Ti N Ti N Ti Ti N Ti N Ti Ti N Ti N Ti Ti N Ti N Ti Ti N Ti N Ti Ti N Ti N Ti Ti N Ti N Ti Ti N Ti N Ti Ti N Ti N Ti Ti N Ti N Ti Ti N Ti N Ti Ti N Ti N Ti Al Al Al Al Al Al Al Al Al Al Al Al Al Al Al Al Al Al Al Al Al Al Al Al Al Al Al Al Al Al Al Al Al Al Al Al Al Al Al Al Al Al Al Al Al Al Al Al Al Al Al Al Al Al Al Al Al Al Al", "lowest_form_A": [[-2.82, 3.26, 19.21], [-1.41, 2.44, 20.41], [-4.23, 5.71, 19.21], [-2.82, 4.89, 20.41], [1.42, 0.81, 19.21], [2.83, -0.0, 20.41], [0.0, 3.26, 19.21], [1.42, 2.44, 20.41], [-1.41, 5.71, 19.21], [0.0, 4.89, 20.41], [2.83, 3.26, 19.21], [4.24, 2.44, 20.41], [1.42, 5.71, 19.21], [2.83, 4.89, 20.41], [0.0, 8.15, 19.21], [1.42, 7.34, 20.41], [5.66, 3.26, 19.21], [7.07, 2.44, 20.41], [4.24, 5.71, 19.21], [5.66, 4.89, 20.41], [2.83, 8.15, 19.21], [4.24, 7.34, 20.41], [7.07, 5.71, 19.21], [8.48, 4.89, 20.41], [-4.23, 4.08, 22.67], [-5.64, 6.52, 22.67], [0.0, 1.63, 22.67], [-1.41, 4.08, 22.67], [-2.82, 6.52, 22.67], [1.42, 4.08, 22.67], [0.0, 6.52, 22.67], [-1.41, 8.97, 22.67], [4.24, 4.08, 22.67], [2.83, 6.52, 22.67], [1.42, 8.97, 22.67], [5.66, 6.52, 22.67], [-1.41, 2.44, 12.93], [-4.23, 4.08, 14.13], [-2.82, 3.26, 15.37], [-1.41, 2.44, 16.67], [-4.23, 4.08, 17.96], [-2.82, 4.89, 12.93], [-5.64, 6.52, 14.13], [-4.23, 5.7, 15.37], [-2.82, 4.89, 16.67], [-5.64, 6.52, 17.96], [2.83, -0.0, 12.93], [0.01, 1.63, 14.13], [1.42, 0.81, 15.37], [2.83, -0.0, 16.67], [0.0, 1.63, 17.96], [1.42, 2.44, 12.93], [-1.41, 4.08, 14.13], [0.01, 3.26, 15.37], [1.42, 2.44, 16.67], [-1.41, 4.08, 17.96], [0.01, 4.89, 12.93], [-2.82, 6.52, 14.13], [-1.41, 5.71, 15.37], [0.01, 4.89, 16.67], [-2.82, 6.52, 17.96], [4.24, 2.44, 12.93], [1.42, 4.08, 14.13], [2.83, 3.26, 15.37], [4.24, 2.44, 16.67], [1.42, 4.08, 17.96], [2.83, 4.89, 12.93], [0.01, 6.52, 14.13], [1.42, 5.71, 15.37], [2.83, 4.89, 16.67], [0.0, 6.52, 17.96], [1.42, 7.34, 12.93], [-1.41, 8.97, 14.13], [0.01, 8.15, 15.37], [1.42, 7.34, 16.67], [-1.41, 8.97, 17.96], [7.07, 2.44, 12.93], [4.24, 4.08, 14.13], [5.66, 3.26, 15.37], [7.07, 2.44, 16.67], [4.24, 4.08, 17.96], [5.66, 4.89, 12.93], [2.83, 6.52, 14.13], [4.24, 5.71, 15.37], [5.66, 4.89, 16.67], [2.83, 6.52, 17.96], [4.24, 7.34, 12.93], [1.42, 8.97, 14.13], [2.83, 8.15, 15.37], [4.24, 7.34, 16.67], [1.42, 8.97, 17.96], [8.48, 4.89, 12.93], [5.66, 6.52, 14.13], [7.07, 5.71, 15.37], [8.48, 4.89, 16.67], [5.66, 6.52, 17.96], [-4.23, 4.08, 1.43], [-2.82, 3.26, 3.72], [-1.41, 2.44, 6.05], [-2.8, 3.25, 10.65], [-5.64, 6.52, 1.43], [-4.23, 5.71, 3.73], [-2.84, 4.88, 6.09], [-5.62, 6.49, 8.34], [-4.23, 5.72, 10.65], [0.01, 1.63, 1.43], [1.43, 0.81, 3.74], [2.85, -0.01, 6.09], [0.02, 1.62, 8.33], [1.43, 0.81, 10.66], [-1.41, 4.08, 1.43], [0.01, 3.26, 3.72], [1.42, 2.45, 6.05], [-1.45, 4.07, 8.34], [0.01, 3.26, 10.66], [-2.82, 6.52, 1.43], [-1.42, 5.7, 3.74], [0.01, 4.89, 6.05], [-2.84, 6.49, 8.34], [-1.41, 5.7, 10.66], [1.42, 4.08, 1.43], [2.84, 3.27, 3.72], [4.24, 2.44, 6.05], [1.42, 4.08, 8.34], [2.83, 3.27, 10.66], [0.0, 6.52, 1.43], [1.41, 5.71, 3.71], [2.83, 4.89, 6.05], [-0.0, 6.52, 8.33], [1.42, 5.7, 10.66], [-1.41, 8.97, 1.43], [0.0, 8.15, 3.72], [1.42, 7.34, 6.05], [-1.4, 8.97, 8.34], [0.0, 8.15, 10.66], [4.24, 4.08, 1.43], [5.65, 3.26, 3.71], [7.06, 2.45, 6.05], [4.24, 4.09, 8.33], [5.66, 3.26, 10.66], [2.83, 6.52, 1.43], [4.24, 5.72, 3.74], [5.66, 4.89, 6.05], [2.85, 6.56, 8.34], [4.24, 5.72, 10.66], [1.42, 8.97, 1.43], [2.83, 8.15, 3.73], [4.24, 7.36, 6.09], [1.46, 8.96, 8.34], [2.82, 8.14, 10.65], [5.65, 6.52, 1.43], [7.07, 5.71, 3.72], [8.48, 4.89, 6.05], [5.64, 6.56, 8.34], [7.07, 5.7, 10.66]], "top_of_the_easiest_route_A": [[-2.82, 3.26, 19.21], [-1.41, 2.44, 20.41], [-4.23, 5.71, 19.21], [-2.82, 4.89, 20.41], [1.42, 0.81, 19.21], [2.83, -0.0, 20.41], [0.0, 3.26, 19.21], [1.42, 2.44, 20.41], [-1.41, 5.71, 19.21], [0.0, 4.89, 20.41], [2.83, 3.26, 19.21], [4.24, 2.44, 20.41], [1.42, 5.71, 19.21], [2.83, 4.89, 20.41], [0.0, 8.15, 19.21], [1.42, 7.34, 20.41], [5.66, 3.26, 19.21], [7.07, 2.44, 20.41], [4.24, 5.71, 19.21], [5.66, 4.89, 20.41], [2.83, 8.15, 19.21], [4.24, 7.34, 20.41], [7.07, 5.71, 19.21], [8.48, 4.89, 20.41], [-4.23, 4.08, 22.67], [-5.64, 6.52, 22.67], [0.0, 1.63, 22.67], [-1.41, 4.08, 22.67], [-2.82, 6.52, 22.67], [1.42, 4.08, 22.67], [0.0, 6.52, 22.67], [-1.41, 8.97, 22.67], [4.24, 4.08, 22.67], [2.83, 6.52, 22.67], [1.42, 8.97, 22.67], [5.66, 6.52, 22.67], [-1.4, 2.44, 12.94], [-4.23, 4.07, 14.13], [-2.82, 3.26, 15.38], [-1.41, 2.44, 16.67], [-4.23, 4.08, 17.96], [-2.82, 4.89, 12.94], [-5.64, 6.51, 14.13], [-4.23, 5.7, 15.37], [-2.82, 4.89, 16.67], [-5.64, 6.52, 17.96], [2.84, -0.01, 12.92], [0.01, 1.62, 14.13], [1.42, 0.81, 15.37], [2.83, -0.0, 16.67], [0.0, 1.63, 17.96], [1.42, 2.44, 12.93], [-1.41, 4.07, 14.13], [0.01, 3.26, 15.37], [1.42, 2.44, 16.67], [-1.41, 4.07, 17.96], [0.0, 4.88, 12.92], [-2.82, 6.52, 14.13], [-1.41, 5.7, 15.37], [0.0, 4.89, 16.67], [-2.82, 6.52, 17.96], [4.24, 2.44, 12.92], [1.42, 4.07, 14.13], [2.83, 3.26, 15.37], [4.24, 2.44, 16.67], [1.42, 4.07, 17.96], [2.83, 4.88, 12.93], [0.01, 6.51, 14.13], [1.42, 5.7, 15.37], [2.83, 4.89, 16.67], [0.0, 6.52, 17.96], [1.42, 7.33, 12.93], [-1.4, 8.96, 14.13], [0.01, 8.15, 15.37], [1.42, 7.33, 16.67], [-1.41, 8.97, 17.96], [7.07, 2.44, 12.92], [4.24, 4.07, 14.13], [5.66, 3.25, 15.37], [7.07, 2.44, 16.67], [4.24, 4.08, 17.96], [5.66, 4.88, 12.93], [2.83, 6.51, 14.13], [4.24, 5.7, 15.38], [5.66, 4.89, 16.67], [2.83, 6.52, 17.96], [4.24, 7.33, 12.94], [1.42, 8.96, 14.13], [2.83, 8.15, 15.37], [4.24, 7.33, 16.67], [1.42, 8.97, 17.96], [8.49, 4.88, 12.93], [5.66, 6.52, 14.14], [7.07, 5.7, 15.38], [8.48, 4.89, 16.67], [5.66, 6.52, 17.96], [-4.23, 4.1, 1.43], [-2.82, 3.29, 3.72], [-1.44, 2.54, 6.14], [-2.82, 3.18, 10.75], [-5.65, 6.55, 1.42], [-4.25, 5.74, 3.69], [-2.82, 5.02, 5.93], [-5.61, 6.5, 8.32], [-4.21, 5.68, 10.62], [0.0, 1.65, 1.43], [1.43, 0.85, 3.73], [2.85, 0.03, 6.07], [0.0, 1.69, 8.35], [1.44, 0.8, 10.66], [-1.41, 4.1, 1.43], [-0.0, 3.29, 3.73], [1.4, 2.49, 6.06], [-2.82, 4.1, 8.35], [0.01, 3.25, 10.65], [-2.82, 6.55, 1.41], [-1.4, 5.74, 3.69], [-0.01, 4.93, 6.07], [-2.82, 6.68, 8.3], [-1.42, 5.69, 10.62], [1.41, 4.1, 1.43], [2.82, 3.3, 3.71], [4.23, 2.5, 6.02], [1.38, 4.09, 8.33], [2.83, 3.24, 10.66], [0.01, 6.55, 1.42], [1.41, 5.74, 3.73], [2.83, 4.95, 6.05], [-0.02, 6.5, 8.32], [1.4, 5.69, 10.66], [-1.4, 9.0, 1.43], [0.01, 8.19, 3.71], [1.43, 7.38, 6.06], [-1.35, 8.99, 8.33], [0.01, 8.14, 10.66], [4.24, 4.1, 1.43], [5.66, 3.3, 3.7], [7.09, 2.5, 6.02], [4.19, 4.1, 8.33], [5.66, 3.27, 10.66], [2.83, 6.54, 1.43], [4.24, 5.75, 3.73], [5.66, 4.92, 6.04], [2.84, 6.58, 8.35], [4.23, 5.69, 10.68], [1.42, 8.99, 1.43], [2.84, 8.18, 3.73], [4.27, 7.43, 6.13], [1.46, 8.99, 8.33], [2.82, 8.14, 10.65], [5.65, 6.54, 1.43], [7.07, 5.75, 3.74], [8.48, 4.94, 6.05], [5.66, 6.4, 8.37], [7.09, 5.69, 10.68]]}, "notes_on_the_results": {"doubts": ["For the Al interstitial, at the interface: in this narrow cell it can travel through its periodic image, by a closed row of displaced atoms or by leaving a part of itself behind, which is no lone defect's route. Such forms, and the hops whose proposed paths do so, were set aside. "]}, "run_times": ["search for forms and paths on the learned potential PET-MAD, 3 runs (155 to 157 atoms): 121 to 1,201 s each on 16 vCPUs (AMD EPYC, Intel Xeon).", "r²SCAN relaxations of forms, paths and saddles in the DFT code, 18 runs (107 to 157 atoms): 72 to 3,096 s each on 8 vCPUs (AMD EPYC, AMD EPYC 9755).", "search for forms and paths on the learned potential PET-MAD, 15 runs (107 to 157 atoms): 2 to 695 s each on 8 vCPUs (AMD EPYC, Intel Xeon).", "r²SCAN single point, with a search for lower electronic states, in the DFT code, 10 runs (107 to 157 atoms): 13 to 43 s each on one H200.", "PBEsol stresses of the perfect crystal, for its lattice, in the DFT code (1 atoms): 4 s on 16 vCPUs (AMD EPYC).", "PBEsol single point, with a search for lower electronic states, in the DFT code, 7 runs (107 to 157 atoms): 14 to 26 s each on one H200.", "RPBE stresses of the perfect crystal, for its lattice, in the DFT code (1 atoms): 4 s on 16 vCPUs (AMD EPYC).", "RPBE single point, with a search for lower electronic states, in the DFT code, 8 runs (107 to 157 atoms): 15 to 22 s each on one H200.", "r²SCAN single point, with a search for lower electronic states, in the DFT code (157 atoms): 45 s on one H100.", "PBEsol single point, with a search for lower electronic states, in the DFT code, 2 runs (157 atoms): 22 to 25 s each on one H100.", "RPBE single point, with a search for lower electronic states, in the DFT code (157 atoms): 27 s on one H100.", "PBEsol single point, with a search for lower electronic states, in the DFT code (156 atoms): 354 s on 16 vCPUs (AMD EPYC).", "RPBE single point, with a search for lower electronic states, in the DFT code (156 atoms): 304 s on 16 vCPUs (AMD EPYC).", "r²SCAN single point, with a search for lower electronic states, in the DFT code (108 atoms): 138 s on 8 vCPUs (AMD EPYC).", "PBEsol single point, with a search for lower electronic states, in the DFT code (108 atoms): 62 s on 8 vCPUs (AMD EPYC).", "RPBE single point, with a search for lower electronic states, in the DFT code (108 atoms): 65 s on 8 vCPUs (AMD EPYC)."]}